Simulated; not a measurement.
{"material": "Fm-3m Li₂Te(111) on Cmcm La₃TaO₇(110)", "family": "junctions of semiconductors and insulators", "design": {"substrate": "La3TaO7", "film": "Li2Te", "fit": 1}, "method": "One abrupt interface between two stoichiometric slabs in vacuum, at 0 K, with the film strained to the substrate. Indices are on the axes of each space group's standard setting. Each crystal was relaxed beforehand in r²SCAN+rVV10 in VASP. The learned potential PET-MAD ranked its faces and endings, and with D3 chose the arrangement, and but for magnetic metals and some other magnets set the film's thinning and inner displacements and each slab's far face, which DFT holds as they are. r²SCAN+rVV10 in our DFT code (PAW, 480 eV, dipole correction) relaxed up to 6 Å on each side of the interface, and the same atoms of each slab alone, for up to three pairs of endings. The values are those of the pair with the highest work of separation less the cost of its two cuts, which is the potential's less what the bare slabs gain in DFT. Band edges are those of the unstrained bulk crystals in HSE06, plus any spin–orbit shift from r²SCAN in VASP, lined up by the atoms' potentials in each slab's middle, and followed to the interface along any field there.", "check_against_measurements": {"summary": "The valence offsets were compared with published measurements on 103 pairs, whatever face was measured, and the conduction offsets on 40, many of them derived from measured gaps. They were 0.91 and 0.93 eV off (root mean square). Half of the valence offsets were within 0.38 eV, but 19 missed by over 1 eV, and the worst by 3.9 eV. Sorted afterwards, those with a face that is said to be made neutral by a partly filled plane, or with a warning of a field, did no better than predicting no change, and those with a gap of over 6 eV were about 1.2 eV off. The work and the dipole are unchecked. About a fifth of the library was added after this comparison: most of its magnets, ordered alloys and semimetals, every crystal of over 24 atoms, and those with Pr, Nd or a noble gas.", "properties": {"valence offset": {"bar": "missed, with a mean error in a change of 0.92 eV, against a bar of 0.35 and 1.76 for predicting no change", "least_change_taken_as_resolved": "0.95 eV"}, "conduction offset": {"bar": "missed, with a mean error in a change of 0.70 eV, against a bar of 0.35 and 1.42 for predicting no change", "least_change_taken_as_resolved": "0.95 eV"}}}, "known_limit": "Our DFT code often warns that a k-mesh, which is shifted off Γ, lacks the crystal's symmetry. For 107 bulk crystals with that warning, the HSE06 gaps were within 0.1 eV of VASP's. Its effect on the slabs is untested.", "warnings": ["Nothing tests how far the two crystals would react in time, or whether this interface could be grown. Other faces, endings or oxygen contents can give very different values."], "caution": "Some of these results are doubtful; see the notes after them.", "substrate": {"formula": "La3TaO7", "space_group": "Cmcm", "lattice_lengths_A": [11.17, 7.529, 7.749], "face": "(110)", "cells_in_the_ending": 1, "outer_planes_before_relaxing": "La, LaO at 0.6 Å, O₃ at 1.1 Å, LaO₃ at 2.8 Å (the cut goes through a plane of La₂, and leaves it partly filled, with La)", "on_the_relaxed_bare_face": "each element's outermost atom lies at a depth of 0.0 Å for La, 0.3 Å for O and 2.8 Å for Ta", "hse06_gap_eV": 4.93, "r2scan_rvv10_gap_without_spin_orbit_coupling_eV": 3.94, "spin_orbit_coupling_included": true, "bare_ionisation_energy_eV": 4.7, "bare_electron_affinity_eV": -0.22}, "film": {"formula": "Li2Te", "space_group": "Fm-3m", "lattice_lengths_A": [6.484, 6.484, 6.484], "face": "(111)", "cells_in_the_ending": 1, "outer_planes_before_relaxing": "Li, Te at 0.9 Å, Li at 1.9 Å", "on_the_relaxed_bare_face": "each element's outermost atom lies at a depth of 0.0 Å for Li and 0.7 Å for Te", "note": "The lattice lengths are the unstrained crystal's, and the bare levels the strained film's.", "hse06_gap_eV": 2.92, "r2scan_rvv10_gap_without_spin_orbit_coupling_eV": 2.86, "spin_orbit_coupling_included": true, "bare_ionisation_energy_eV": 4.39, "bare_electron_affinity_eV": 1.47}, "fit": "6 cells of Li₂Te(111) on 2 of La₃TaO₇(110), with [1-21] along [001], in 104.4 Å² and 222 atoms; the film is strained by −2.1% and −2.4% in the plane and +1.1% along its normal", "values": {"valence_offset_eV": 1.71, "conduction_offset_eV": -0.3, "work_of_separation_J_per_m2": 1.24, "shortest_distance_across_A": 1.86, "interface_dipole_eV": 1.4, "alignment": "straddling (type I), with the lower conduction edge in Li₂Te and the higher valence edge in Li₂Te"}, "standard_errors": {}, "definitions": {"valence_offset_eV": "The film's valence edge less the substrate's.", "conduction_offset_eV": "The film's conduction edge less the substrate's.", "work_of_separation_J_per_m2": "The energy to part the interface into two relaxed slabs, with the film still strained.", "shortest_distance_across_A": "The shortest distance between an atom of the substrate and one of the film.", "interface_dipole_eV": "How far joining raises the film's levels against the substrate's, from where a common vacuum level puts them."}, "search": ["the learned potential PET-MAD, with D3's dispersion, relaxed 48 placings of 3 pairs of endings, and has a work of separation of 1.23 J/m² for this one", "La₃TaO₇ ends, before relaxing and in one cell of its face, in La, LaO at 0.6 Å, O₃ at 1.1 Å, LaO₃ at 2.8 Å (the cut goes through a plane of La₂, and leaves it partly filled, with La)", "Li₂Te ends, before relaxing and in one cell of its face, in Li, Te at 0.9 Å, Li at 1.9 Å"], "other_endings": ["in the same DFT with La₃TaO₇ ending in O, La at 0.7 Å, La at 1.1 Å, O₃ at 1.8 Å (the cut goes through a plane of La₂, and leaves it partly filled, with La), which ranks 0.61 J/m² behind: valence offset +0.94 eV, conduction offset −1.07 eV, dipole −0.34 eV and work of separation 0.52 J/m², with a bare ionisation energy of 5.67 eV for La₃TaO₇ and Li–O nearest across (its joined cell's furthest atom, of O, moved 0.81 Å)"], "bonding": "shortest distance across 1.86 Å (Li–O, the film's atom first); contacts within 1.17 times their covalent radii and 0.7 Å of both atoms' shortest: Li–O 8.6 per nm² at 1.86–2.16 Å, Te–La 6.7 per nm² at 3.19–3.55 Å, Li–La 2.9 per nm² at 3.78–3.84 Å", "structure": {"cell_A": [[0.0, 7.749, 0.0], [-13.471, 0.0, 0.0], [0.0, 0.0, 50.4]], "symbols": "La La O O O O O O O La Ta Ta La O O O O O O O La La La La O O O O O O O La Ta Ta La O O O O O O O La La La La O O O O O O O La Ta Ta La O O O O O O O La La La La O O O O O O O La Ta Ta La O O O O O O O La La La La O O O O O O O La Ta Ta La O O O O O O O La La La La O O O O O O O La Ta Ta La O O O O O O O La La Li Te Li Li Te Li Li Te Li Li Te Li Li Te Li Li Te Li Li Te Li Li Te Li Li Te Li Li Te Li Li Te Li Li Te Li Li Te Li Li Te Li Li Te Li Li Te Li Li Te Li Li Te Li Li Te Li Li Te Li Li Te Li Li Te Li Li Te Li Li Te Li Li Te Li Li Te Li Li Te Li Li Te Li Li Te Li Li Te Li", "substrate_atoms": 132, "positions_from_the_learned_potential_A": [[-5.81, 7.46, 7.02], [-2.54, 2.22, 7.55], [-0.37, 5.9, 7.31], [-0.39, 1.55, 7.51], [-3.84, 4.07, 7.89], [-3.55, 0.12, 7.82], [-4.23, 1.98, 9.56], [-5.83, 4.2, 10.02], [-5.71, 7.4, 9.44], [-0.91, 5.72, 9.49], [-3.78, 0.05, 9.82], [-3.95, 3.96, 9.78], [-6.75, 1.91, 9.9], [-1.92, 3.41, 9.61], [-1.88, 0.31, 10.09], [-3.46, 5.85, 10.11], [-3.84, 3.67, 11.79], [-4.13, 0.25, 11.74], [-0.63, 5.85, 11.89], [-0.37, 1.94, 12.24], [-5.04, 5.81, 12.43], [-1.68, 0.0, 12.89], [-1.68, 3.87, 12.89], [-5.05, 1.94, 13.35], [-2.99, 5.81, 13.54], [-2.78, 1.94, 13.86], [-5.94, 4.14, 14.07], [-5.94, 7.48, 14.07], [-6.59, 1.94, 15.61], [-1.51, 4.14, 15.63], [-1.51, 7.48, 15.63], [-3.37, 5.81, 15.84], [-6.31, 0.0, 16.01], [-6.31, 3.87, 16.01], [-2.52, 1.94, 16.18], [-4.38, 3.61, 16.39], [-4.38, 0.27, 16.39], [-6.04, 5.81, 16.42], [-6.68, 3.61, 17.95], [-6.68, 0.27, 17.95], [-3.11, 5.81, 18.16], [-2.9, 1.94, 18.48], [-0.84, 5.81, 18.68], [-4.21, 0.0, 19.13], [-4.21, 3.87, 19.13], [-0.85, 1.94, 19.59], [-5.54, 5.78, 19.82], [-5.29, 1.95, 20.1], [-1.62, 4.19, 20.4], [-1.59, 7.45, 20.39], [-2.29, 1.93, 21.86], [-3.98, 4.07, 21.8], [-4.0, 7.48, 21.64], [-5.74, 5.85, 22.13], [-2.05, 7.74, 22.3], [-2.1, 3.86, 22.31], [-4.99, 1.84, 22.42], [-0.13, 3.6, 22.73], [-0.17, 0.23, 22.81], [-1.87, 5.82, 22.81], [-2.45, 3.6, 24.23], [-2.87, 0.29, 24.05], [-5.27, 5.51, 24.46], [-5.37, 2.05, 24.78], [-3.16, 5.9, 25.04], [-6.76, 3.72, 24.97], [-12.54, 7.46, 7.02], [-9.27, 2.22, 7.55], [-7.1, 5.9, 7.31], [-7.12, 1.55, 7.51], [-10.58, 4.07, 7.89], [-10.29, 0.12, 7.82], [-10.97, 1.98, 9.56], [-12.56, 4.2, 10.02], [-12.45, 7.4, 9.44], [-7.65, 5.72, 9.49], [-10.51, 0.05, 9.82], [-10.69, 3.96, 9.78], [-0.01, 1.91, 9.9], [-8.65, 3.41, 9.61], [-8.61, 0.31, 10.09], [-10.19, 5.85, 10.11], [-10.58, 3.67, 11.79], [-10.86, 0.25, 11.74], [-7.37, 5.85, 11.89], [-7.11, 1.94, 12.24], [-11.78, 5.81, 12.43], [-8.42, 0.0, 12.89], [-8.42, 3.87, 12.89], [-11.79, 1.94, 13.35], [-9.73, 5.81, 13.54], [-9.51, 1.94, 13.86], [-12.67, 4.14, 14.07], [-12.67, 7.48, 14.07], [-13.32, 1.94, 15.61], [-8.25, 4.14, 15.63], [-8.25, 7.48, 15.63], [-10.1, 5.81, 15.84], [-13.05, 0.0, 16.01], [-13.05, 3.87, 16.01], [-9.26, 1.94, 16.18], [-11.11, 3.61, 16.39], [-11.11, 0.27, 16.39], [-12.77, 5.81, 16.42], [-13.42, 3.61, 17.95], [-13.42, 0.27, 17.95], [-9.85, 5.81, 18.16], [-9.63, 1.94, 18.48], [-7.57, 5.81, 18.68], [-10.94, 0.0, 19.13], [-10.94, 3.87, 19.13], [-7.58, 1.94, 19.59], [-12.27, 5.77, 19.8], [-12.05, 1.96, 20.09], [-8.47, 4.19, 20.32], [-8.57, 7.5, 20.22], [-9.1, 1.98, 21.82], [-10.75, 4.13, 21.85], [-10.81, 7.46, 21.64], [-12.59, 5.79, 22.09], [-8.83, 7.72, 22.18], [-8.86, 3.88, 22.21], [-11.7, 1.85, 22.39], [-6.88, 3.61, 22.56], [-6.92, 0.3, 22.36], [-8.55, 5.85, 22.73], [-9.11, 3.71, 24.21], [-9.58, 0.33, 23.94], [-12.07, 5.6, 24.43], [-11.97, 2.0, 24.66], [-9.97, 5.96, 24.96], [-13.29, 3.62, 25.18], [-4.2, 2.96, 43.38], [-1.95, 1.67, 42.65], [-13.18, 0.38, 41.66], [-1.96, 1.67, 39.84], [-13.18, 0.38, 38.87], [-4.2, 2.97, 37.91], [-13.18, 0.38, 36.06], [-4.2, 2.97, 35.09], [-1.96, 1.68, 34.12], [-4.2, 2.96, 32.27], [-1.93, 1.67, 31.34], [-13.18, 0.35, 30.18], [-1.81, 1.59, 28.46], [-2.06, 4.2, 27.68], [-4.5, 2.87, 27.96], [-8.69, 2.96, 43.38], [-6.44, 1.67, 42.65], [-4.2, 0.38, 41.66], [-6.45, 1.67, 39.84], [-4.2, 0.38, 38.87], [-8.69, 2.97, 37.91], [-4.2, 0.38, 36.06], [-8.69, 2.97, 35.09], [-6.45, 1.68, 34.12], [-8.69, 2.96, 32.27], [-6.46, 1.62, 31.2], [-4.09, 0.41, 30.39], [-6.42, 7.5, 28.71], [-6.5, 4.69, 27.96], [-8.5, 2.93, 28.45], [-6.44, 6.83, 43.38], [-4.2, 5.55, 42.65], [-1.95, 4.25, 41.66], [-4.2, 5.55, 39.84], [-1.96, 4.26, 38.87], [-6.45, 6.84, 37.91], [-1.96, 4.26, 36.06], [-6.45, 6.84, 35.09], [-4.2, 5.55, 34.12], [-6.45, 6.84, 32.27], [-4.18, 5.56, 31.41], [-1.92, 4.24, 30.42], [-4.04, 5.65, 28.72], [-4.05, 0.28, 27.58], [-6.03, 0.56, 25.72], [-13.18, 2.96, 43.38], [-10.93, 1.67, 42.65], [-8.69, 0.38, 41.66], [-10.94, 1.67, 39.84], [-8.69, 0.38, 38.87], [-13.18, 2.97, 37.91], [-8.69, 0.38, 36.06], [-13.18, 2.97, 35.09], [-10.94, 1.68, 34.12], [-13.18, 2.96, 32.27], [-10.95, 1.67, 31.27], [-8.77, 0.42, 30.35], [-11.09, 1.49, 28.22], [-10.9, 4.2, 27.61], [-12.98, 0.26, 24.72], [-10.93, 6.83, 43.38], [-8.69, 5.55, 42.65], [-6.44, 4.25, 41.66], [-8.69, 5.55, 39.84], [-6.45, 4.26, 38.87], [-10.94, 6.84, 37.91], [-6.45, 4.26, 36.06], [-10.94, 6.84, 35.09], [-8.69, 5.55, 34.12], [-10.94, 6.84, 32.27], [-8.73, 5.57, 31.33], [-6.44, 4.27, 30.58], [-8.95, 5.83, 28.55], [-8.58, 0.51, 27.26], [-10.03, 1.95, 25.0], [-1.95, 6.83, 43.38], [-13.18, 5.55, 42.65], [-10.93, 4.25, 41.66], [-13.18, 5.55, 39.84], [-10.94, 4.26, 38.87], [-1.96, 6.84, 37.91], [-10.94, 4.26, 36.06], [-1.96, 6.84, 35.09], [-13.18, 5.55, 34.12], [-1.96, 6.84, 32.27], [-13.19, 5.56, 31.33], [-11.01, 4.25, 30.35], [-13.2, 5.59, 28.48], [-13.29, 0.27, 27.39], [-3.36, 1.92, 25.04]], "relaxed_positions_A": [[-5.81, 7.46, 7.02], [-2.54, 2.22, 7.55], [-0.37, 5.9, 7.31], [-0.39, 1.55, 7.51], [-3.84, 4.07, 7.89], [-3.55, 0.12, 7.82], [-4.23, 1.98, 9.56], [-5.83, 4.2, 10.02], [-5.71, 7.4, 9.44], [-0.91, 5.72, 9.49], [-3.78, 0.05, 9.82], [-3.95, 3.96, 9.78], [-6.75, 1.91, 9.9], [-1.92, 3.41, 9.61], [-1.88, 0.31, 10.09], [-3.46, 5.85, 10.11], [-3.84, 3.67, 11.79], [-4.13, 0.25, 11.74], [-0.63, 5.85, 11.89], [-0.37, 1.94, 12.24], [-5.04, 5.81, 12.43], [-1.68, 0.0, 12.89], [-1.68, 3.87, 12.89], [-5.05, 1.94, 13.35], [-2.99, 5.81, 13.54], [-2.78, 1.94, 13.86], [-5.94, 4.14, 14.07], [-5.94, 7.48, 14.07], [-6.59, 1.94, 15.61], [-1.51, 4.14, 15.63], [-1.51, 7.48, 15.63], [-3.37, 5.81, 15.84], [-6.31, 0.0, 16.01], [-6.31, 3.87, 16.01], [-2.52, 1.94, 16.18], [-4.38, 3.61, 16.39], [-4.38, 0.27, 16.39], [-6.04, 5.81, 16.42], [-6.68, 3.61, 17.95], [-6.68, 0.27, 17.95], [-3.11, 5.81, 18.16], [-2.9, 1.94, 18.48], [-0.84, 5.81, 18.68], [-4.21, 0.0, 19.13], [-4.21, 3.87, 19.13], [-0.85, 1.94, 19.59], [-5.54, 5.78, 19.83], [-5.29, 1.96, 20.11], [-1.65, 4.19, 20.39], [-1.64, 7.47, 20.37], [-2.3, 1.94, 21.87], [-4.0, 4.09, 21.87], [-4.01, 7.48, 21.66], [-5.79, 5.85, 22.14], [-2.08, 7.74, 22.29], [-2.1, 3.86, 22.29], [-4.99, 1.84, 22.44], [-0.13, 3.62, 22.7], [-0.19, 0.26, 22.77], [-1.85, 5.83, 22.79], [-2.4, 3.64, 24.25], [-2.89, 0.29, 24.05], [-5.31, 5.54, 24.47], [-5.38, 2.06, 24.8], [-3.19, 5.88, 25.03], [-6.78, 3.71, 24.98], [-12.54, 7.46, 7.02], [-9.27, 2.22, 7.55], [-7.1, 5.9, 7.31], [-7.12, 1.55, 7.51], [-10.58, 4.07, 7.89], [-10.29, 0.12, 7.82], [-10.97, 1.98, 9.56], [-12.56, 4.2, 10.02], [-12.45, 7.4, 9.44], [-7.65, 5.72, 9.49], [-10.51, 0.05, 9.82], [-10.69, 3.96, 9.78], [-0.01, 1.91, 9.9], [-8.65, 3.41, 9.61], [-8.61, 0.31, 10.09], [-10.19, 5.85, 10.11], [-10.58, 3.67, 11.79], [-10.86, 0.25, 11.74], [-7.37, 5.85, 11.89], [-7.11, 1.94, 12.24], [-11.78, 5.81, 12.43], [-8.42, 0.0, 12.89], [-8.42, 3.87, 12.89], [-11.79, 1.94, 13.35], [-9.73, 5.81, 13.54], [-9.51, 1.94, 13.86], [-12.67, 4.14, 14.07], [-12.67, 7.48, 14.07], [-13.32, 1.94, 15.61], [-8.25, 4.14, 15.63], [-8.25, 7.48, 15.63], [-10.1, 5.81, 15.84], [-13.05, 0.0, 16.01], [-13.05, 3.87, 16.01], [-9.26, 1.94, 16.18], [-11.11, 3.61, 16.39], [-11.11, 0.27, 16.39], [-12.77, 5.81, 16.42], [-13.42, 3.61, 17.95], [-13.42, 0.27, 17.95], [-9.85, 5.81, 18.16], [-9.63, 1.94, 18.48], [-7.57, 5.81, 18.68], [-10.94, 0.0, 19.13], [-10.94, 3.87, 19.13], [-7.58, 1.94, 19.59], [-12.27, 5.77, 19.8], [-12.06, 1.97, 20.11], [-8.47, 4.19, 20.32], [-8.57, 7.5, 20.22], [-9.11, 1.99, 21.83], [-10.76, 4.15, 21.87], [-10.81, 7.47, 21.64], [-12.61, 5.82, 22.09], [-8.85, 7.73, 22.18], [-8.87, 3.89, 22.21], [-11.7, 1.87, 22.41], [-6.88, 3.62, 22.58], [-6.94, 0.32, 22.36], [-8.53, 5.86, 22.72], [-9.12, 3.72, 24.22], [-9.63, 0.32, 23.94], [-12.1, 5.66, 24.43], [-12.04, 2.03, 24.69], [-10.0, 5.98, 24.94], [-13.35, 3.68, 25.14], [-4.19, 2.93, 43.46], [-1.95, 1.64, 42.74], [-13.17, 0.35, 41.74], [-1.95, 1.64, 39.92], [-13.18, 0.35, 38.95], [-4.2, 2.94, 37.99], [-13.18, 0.35, 36.14], [-4.2, 2.93, 35.17], [-1.95, 1.64, 34.21], [-4.2, 2.93, 32.36], [-1.92, 1.64, 31.39], [-13.18, 0.3, 30.22], [-1.79, 1.52, 28.47], [-2.08, 4.12, 27.71], [-4.51, 2.82, 28.04], [-8.68, 2.93, 43.46], [-6.44, 1.64, 42.74], [-4.19, 0.35, 41.74], [-6.44, 1.64, 39.92], [-4.2, 0.35, 38.95], [-8.69, 2.94, 37.99], [-4.2, 0.35, 36.14], [-8.69, 2.93, 35.17], [-6.44, 1.64, 34.21], [-8.69, 2.93, 32.36], [-6.45, 1.6, 31.28], [-4.09, 0.38, 30.44], [-6.42, 7.46, 28.71], [-6.49, 4.64, 28.02], [-8.51, 2.9, 28.52], [-6.44, 6.8, 43.46], [-4.19, 5.51, 42.74], [-1.95, 4.22, 41.74], [-4.2, 5.52, 39.92], [-1.95, 4.23, 38.95], [-6.44, 6.81, 37.99], [-1.95, 4.22, 36.14], [-6.44, 6.81, 35.17], [-4.2, 5.52, 34.21], [-6.44, 6.81, 32.36], [-4.18, 5.53, 31.47], [-1.92, 4.21, 30.46], [-4.02, 5.61, 28.76], [-4.05, 0.25, 27.62], [-5.98, 0.53, 25.68], [-13.17, 2.93, 43.46], [-10.93, 1.64, 42.74], [-8.68, 0.35, 41.74], [-10.93, 1.64, 39.92], [-8.69, 0.35, 38.95], [-13.18, 2.94, 37.99], [-8.69, 0.35, 36.14], [-13.18, 2.93, 35.17], [-10.93, 1.64, 34.21], [-13.18, 2.93, 32.36], [-10.94, 1.64, 31.31], [-8.77, 0.39, 30.4], [-11.11, 1.46, 28.2], [-10.88, 4.16, 27.63], [-12.99, 0.27, 24.7], [-10.93, 6.8, 43.46], [-8.68, 5.51, 42.74], [-6.44, 4.22, 41.74], [-8.69, 5.52, 39.92], [-6.44, 4.23, 38.95], [-10.93, 6.81, 37.99], [-6.44, 4.22, 36.14], [-10.93, 6.81, 35.17], [-8.69, 5.52, 34.21], [-10.93, 6.81, 32.36], [-8.72, 5.55, 31.39], [-6.43, 4.25, 30.64], [-8.95, 5.8, 28.57], [-8.58, 0.48, 27.29], [-10.09, 1.97, 25.04], [-1.95, 6.8, 43.46], [-13.17, 5.51, 42.74], [-10.93, 4.22, 41.74], [-13.18, 5.52, 39.92], [-10.93, 4.23, 38.95], [-1.95, 6.81, 37.99], [-10.93, 4.22, 36.14], [-1.95, 6.81, 35.17], [-13.18, 5.52, 34.21], [-1.95, 6.81, 32.36], [-13.18, 5.53, 31.4], [-11.0, 4.22, 30.39], [-13.21, 5.47, 28.54], [-13.28, 0.14, 27.41], [-3.33, 1.94, 25.07]], "largest_force_eV_per_A": 0.037}, "notes_on_the_results": {"warnings": ["La₃TaO₇'s bare levels, and so the dipole, are those of its partly filled plane, and may be far from a real surface's. So may the line-up, where the crystals hardly bond.", "The joined cell has rearranged, moving an atom of Li in Li₂Te by 5.4 Å, and another search could end elsewhere.", "The crystals have begun to react or mix, and the values include that. These atoms have lost at least half of their shortest bonds to their own crystal, and are bonded to the other: 2 Li of Li₂Te (from Te to O)."]}, "run_times": ["structure search with the learned potential PET-MAD and D3 (222 atoms): 613 s on 16 vCPUs (Intel Xeon).", "r²SCAN+rVV10 potentials and edges of a bulk crystal in our DFT code, 2 runs (3 to 22 atoms): 5 to 7 s each on 16 vCPUs (AMD EPYC).", "HSE06 band edges of a bulk crystal in our DFT code (22 atoms): 7 s on 60 vCPUs (AMD EPYC).", "HSE06 band edges of a bulk crystal in our DFT code (3 atoms): 6 s on 16 vCPUs (Intel Xeon).", "r²SCAN+rVV10 relaxation of a slab in our DFT code, 5 runs (90 to 222 atoms): 72 to 586 s each on 16 vCPUs (Intel Xeon).", "r²SCAN+rVV10 single point of a slab in our DFT code, 5 runs (90 to 222 atoms): 59 to 552 s each on 16 vCPUs (Intel Xeon)."]}